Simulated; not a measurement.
{"formula": "YNi4Ga", "space_group": "P-6m2", "property": "plasma frequency and Fermi velocity", "method": {"name": "r²SCAN", "program": "The DFT code and BoltzTraP2 26.3.1", "known_error": "In our tests on 28 metals, its plasma frequencies missed the measured ones by 13% in the median and were mostly too high, most of all in the magnets Fe and FeSn, at 1.7 and 2.6 times the measured."}, "notes": ["BoltzTraP2 interpolated the bands from 189 irreducible k-points. The sums over the Fermi surface are at 300 K, without spin–orbit coupling. The plasma frequency is Drude's, unscreened. All electrons are taken to have one mean free path λ, which isn't calculated. Correlations that make electrons heavier are left out."], "structure": {"cell": {"a": 5.005, "c": 3.837}, "sites": [["Y", "1a", 0, 0, 0], ["Ni", "1c", "1/3", "2/3", 0], ["Ni", "3k", 0.4971, 0.5029, 0.5], ["Ga", "1e", "2/3", "1/3", 0]], "relaxed_in": "r²SCAN", "starting_structure": "a guess, made by putting other elements into another crystal's structure, and relaxing or resizing it with learned potentials"}, "values": {"plasma_frequency_eV": 3.4, "rms_fermi_velocity_1e5_m_per_s": 3.12, "resistivity_times_mean_free_path_1e-16_ohm_m2": 14.4, "lowest_plasma_frequency_eV": 2.67, "highest_plasma_frequency_eV": 4.52, "resistivity_times_mean_free_path_along_best_axis_1e-16_ohm_m2": 8.54, "resistivity_times_mean_free_path_along_worst_axis_1e-16_ohm_m2": 21.8}, "ground_state": {"method": "r²SCAN", "program": "dft", "energy_above_hull_meV_per_atom": 42, "magnetic_order": "none"}, "notes_on_the_results": {"notes": ["The plasma frequency is 2.67 eV in the ab plane and 4.52 along c, with a root mean square of 3.40. On their own k-mesh, these sums have 0.63 states per eV and atom at the Fermi level.", "The resistivity times λ is 21.8 × 10⁻¹⁶ Ω m² in the ab plane and 8.54 along c, with a harmonic mean of 14.4.", "The remaining notes are on the crystal's structure and ground state.", "The crystal lies 42 meV per atom above another structure of this formula, one built by analogy with a form of CeNi₄Ga, in space group Cmmm."]}, "run_times": {"this_property": ["r²SCAN single point with band energies, 3 runs (6 atoms, 640 k-points): from 16 s (bands at 84 k-points) to 37 s (bands at 320 k-points) on 4 vCPUs (Intel Xeon), summing to 74 s.", "BoltzTraP2, band interpolation and Boltzmann transport, 2 runs (6 atoms, 6 bands): 5 s (189 irreducible k-points) and 6 s (84 irreducible k-points) on 4 vCPUs (AMD EPYC).", "Together these used 5.7 vCPU-minutes."]}}